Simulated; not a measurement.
{"formula": "KEu2Cl6", "space_group": "P-31m", "property": "Bader charges", "method": {"name": "r²SCAN+rVV10, with Bader's analysis of the density", "program": "our DFT code", "known_error": "In our tests on over 100 crystals, our DFT code's and VASP's mean charges of an element differed by 0.01 e in the median, and by about 0.3 e at most, in perchlorates, where our DFT code's match a calculation with all the electrons."}, "notes": ["A Bader charge is not an oxidation state: in a salt it's usually smaller, and in an alloy it also counts how the atoms share the space.", "Our own script averages the atoms' charges, and gives any maximum of the density on a bond between two like atoms of a non-metal or metalloid to those atoms.", "Electrons between the atoms, as in an electride, count as an atom's unless the density has a maximum there.", "The remaining notes are on the crystal's structure and ground state.", "r²SCAN can make the volume of a compound of divalent Eu 5% too small."], "caution": "The crystal's structure or ground state is in some doubt; see the notes after the results.", "values": {"mean_charges_e": {"K": 0.88, "Eu": 1.86, "Cl": -0.77}, "mean_basin_volumes_Å3": {"K": 21.8, "Eu": 18.4, "Cl": 37.0}}, "structure": {"cell": {"a": 7.271, "c": 6.292}, "sites": [["K", "1a", 0, 0, 0], ["Eu", "2d", "1/3", "2/3", 0.5], ["Cl", "6k", 0.3629, 0, 0.2605]], "relaxed_in": "r²SCAN+rVV10", "starting_structure": "a guess, made by putting other elements into another crystal's structure, and relaxing or resizing it with learned potentials"}, "ground_state": {"method": "r²SCAN+rVV10", "program": "our DFT code", "energy_above_hull_meV_per_atom": 37, "magnetic_order": "ferromagnetic", "kind_of_order_is_decided_in_this_method": false}, "notes_on_the_results": {"notes": ["The basins leave out 3% of the cell, where the density is under 0.001 electrons per bohr³.", "The remaining notes are on the crystal's structure and ground state.", "The magnetic order is undecided, since the lowest states are too close to rank with confidence.", "r²SCAN puts europium's filled 4f states too high, which often closes a gap, and then makes its magnetic order unreliable. In that functional the crystal's electrons nearly fill whole bands, so the real one may well be a semiconductor.", "r²SCAN+rVV10 can choose the wrong magnetic order in a metal."]}, "run_times": {"this_property": ["Our DFT code, r²SCAN+rVV10 single point with Bader charges (9 atoms, 392 k-points, spin-polarised): 54 s on 16 vCPUs (Intel Xeon)."]}}